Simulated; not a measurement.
{"property": "ideal tensile strength", "host": "IrAl3", "host_structure": "Na3As-type", "load": "tension along [1 0 -1 0]", "series": ["Ideal strengths of Na3As-type IrAl3", "The ideal strength of Na3As-type crystals in tension along [1 0 -1 0]"], "definition": "The crystal is stretched along [1 0 -1 0], which is z, with its atoms and the other five stresses relaxed. The x axis is along [-1 2 -1 0]. The ideal strength is the first peak of the true stress against the engineering strain, along a path that keeps the cell's periodicity and the symmetry that the load leaves. It is an upper bound for a crystal with no defects, and real ones usually fail far below it.", "method": "r²SCAN, PBEsol and RPBE each relaxed the crystal and followed its own path, in VASP 6.6.1 (a patched build), in a cell of 8 atoms with 1,029 k-points and Methfessel–Paxton smearing of 0.2 eV. All values are from plane waves to 600 eV and the PAW datasets Ir_sv_GW and Al. Stresses were corrected for the basis's Pulay stress. An optimiser of ours relaxed whatever the load's symmetry leaves free, until what was left should change the stress by about 1% or 0.02 GPa, though a point, even the peak, can be some 6% high where the crystal is about to give way. The highest point was then nudged, within that symmetry, and relaxed again more tightly. A fall of under 2% or 0.12 GPa isn't counted as a peak. The peak is the highest calculated point, so its strain can be off by half a step, and its stress can be about 2% low. The runs had no spin, and at the highest stress a start from parallel moments found no lower state. r²SCAN's path was tested near its highest stress, and further back if it was unstable there. The test took the phonons by finite displacements (Phonopy), at the 4 wavevectors of a supercell of 32 atoms with 108 k-points, and long waves in every direction from the elastic constants under that stress. It misses instabilities at other wavevectors, and any that has healed by that strain. Wavevectors are in the conventional cell's reciprocal vectors. There is no spin–orbit coupling, zero-point motion or temperature.", "known_errors": "On the cases calculated so far, the main method missed its check against published measurements, most of them taken from abstracts or at second hand: the limit in tension should be at least the strength of the best whiskers, nanowires and sheets, and was 2.4 times that at the median of 31 axes. But it was over 10% below in 5, mostly fcc metals along [1 1 0], whose measurements are themselves doubtful. Over all, the order was right in 84% of the pairs whose measurements differ by over 30%. In a sample of cases, a finer k-mesh with less smearing moved most peaks by under 1%, but several metals' by up to 7%. Where a curve pauses, the mesh can also decide whether that pause counts as the first peak, and so change the value severalfold. Single points in a second code, our DFT code, on the same structures gave most peak stresses within 2%, and all over 1 GPa within 6%. A metal's first slope is less certain than its peak. ", "peak_stress_GPa": {"r2SCAN": 12.4, "PBEsol": 9.24, "RPBE": 7.88}, "agreement": "The methods span 4.52 GPa, or 46% of their mean size.", "strain_at_the_peak_percent": {"r2SCAN": 12.5, "PBEsol": 11.9, "RPBE": 11.2}, "how_the_path_ends": {"r2SCAN and RPBE": "The stress passes through a smooth peak.", "PBEsol": "The stress falls steeply or the crystal gives way between the peak and a strain of 12.2%."}, "earlier_instability": "In r²SCAN no tested phonon or long wave is clearly unstable at a strain of 12.5%, where the stress is 100% of its highest.", "peak_stress_over_modulus_under_this_load_r2SCAN": 0.095, "unstrained_crystal": {"space_group": "P6_3/mmc (194)", "conventional_cell_to_which_the_indices_refer": {"r2SCAN": {"a_ang": 4.267, "c_ang": 7.737, "gamma": 120.0}, "PBEsol": {"a_ang": 4.269, "c_ang": 7.735, "gamma": 120.0}, "RPBE": {"a_ang": 4.319, "c_ang": 7.83, "gamma": 120.0}}, "modulus_under_this_load_from_the_elastic_constants_r2SCAN_GPa": 131, "the_same_from_a_parabola_through_the_path's_first_three_points_r2SCAN_GPa": 124, "structure_r2SCAN": {"cell_ang": [[-2.134, 0.0, 3.696], [4.267, 0.0, 0.0], [0.0, 7.737, 0.0]], "atoms_ang": ["Ir 2.134 1.934 1.232", "Ir 0.000 5.803 2.464", "Al 0.000 1.934 0.000", "Al 0.000 5.803 0.000", "Al 2.134 4.486 1.232", "Al 0.000 0.618 2.464", "Al 0.000 3.251 2.464", "Al 2.134 7.119 1.232"]}}, "path_r2SCAN": {"columns": ["strain_percent", "stress_GPa", "energy_meV_per_atom", "volume_change_percent", "strain_along_x_percent", "strain_along_y_percent", "the_Ir–Al_bond_that_stretches_most_ang"], "rows": ["0.0 | -0.01 | 0.0 | 0.0 | 0.0 | 0.0 | 2.793", "1.0 | 1.29 | 0.6 | 0.3 | -0.7 | 0.0 | 2.834", "2.5 | 3.46 | 4.0 | 0.8 | -1.5 | -0.1 | 2.897", "5.0 | 5.89 | 15.2 | 1.8 | -2.9 | -0.2 | 3.021", "7.5 | 8.0 | 30.8 | 3.0 | -3.9 | -0.3 | 3.155", "10.0 | 10.4 | 51.8 | 4.5 | -4.7 | -0.3 | 3.286", "12.5 | 12.4 | 77.7 | 5.9 | -5.5 | -0.4 | 3.409", "13.1 | 12.3 | 84.7 | 6.2 | -5.8 | -0.3 | 3.457", "13.4 | 9.74 | 87.5 | 6.0 | -6.4 | -0.2 | 3.538", "13.8 | 8.85 | 90.1 | 5.9 | -6.8 | -0.1 | 3.574", "15.0 | 3.44 | 96.7 | 5.1 | -8.8 | 0.2 | 3.736"]}, "tests_of_stability_r2SCAN": {"columns": ["strain_percent", "lowest_phonon", "stiffness_of_the_softest_long_wave_GPa"], "rows": ["12.5 | 0.63 THz at q = (0.5, 0, 0) | 30.3"]}, "path_PBEsol_strain_percent_and_stress_GPa": "0.0 0.0; 1.0 0.89; 2.5 2.32; 5.0 4.13; 7.5 5.9; 8.8 7.0; 10.0 8.15; 11.2 9.17; 11.9 9.24; 12.2 6.77", "path_RPBE_strain_percent_and_stress_GPa": "0.0 0.01; 1.0 0.72; 2.5 1.93; 5.0 3.36; 7.5 5.03; 8.8 6.09; 10.0 7.15; 11.2 7.88; 11.6 7.86; 11.9 6.24; 12.5 4.44", "at_the_highest_stress_r2SCAN": {"space_group": "Cmcm (63)", "stresses_xx_yy_zz_yz_xz_xy_GPa_tension_positive": [0.02, 0.0, 12.4, 0.0, 0.0, 0.0], "bonds_in_the_cell_with_their_lengths_unstrained_and_here_ang": ["4 Ir–Al: 2.79 to 3.41", "2 Al–Al: 2.76 to 2.96", "4 Al–Al: 2.79 to 2.93", "2 Ir–Al: 2.46 to 2.58", "4 Ir–Al: 2.46 to 2.56", "8 Al–Al: 2.79 to 2.88", "2 Al–Al: 2.63 to 2.70", "4 Ir–Al: 2.55 to 2.54", "4 Al–Al: 2.76 to 2.73", "8 Ir–Al: 2.79 to 2.63"], "structure": {"cell_ang": [[-2.016, 0.0, 4.158], [4.032, 0.0, 0.0], [0.0, 7.708, 0.0]], "atoms_ang": ["Ir 2.016 1.927 1.765", "Ir 0.000 5.781 2.392", "Al 0.000 1.927 0.191", "Al 0.000 5.781 -0.191", "Al 2.016 4.431 1.365", "Al 0.000 0.577 2.793", "Al 0.000 3.277 2.793", "Al 2.016 7.131 1.365"]}}, "run_times": ["r²SCAN relaxation of the crystal, in VASP (8 atoms): 430 s on 32 vCPUs (AMD EPYC).", "r²SCAN relaxations along the path, in VASP, 4 runs (8 atoms): 285 to 1,648 s each on 32 vCPUs (AMD EPYC).", "r²SCAN single point at the peak, and a trial of moments, in VASP (8 atoms): 227 s on 32 vCPUs (AMD EPYC).", "r²SCAN phonons and stiffness of the unstrained crystal, in VASP (32 atoms): 3,572 s on 32 vCPUs (AMD EPYC).", "r²SCAN phonons and stiffness of the strained crystal, in VASP (32 atoms): 6,954 s on 32 vCPUs (AMD EPYC).", "PBEsol relaxation of the crystal, in VASP (8 atoms): 64 s on 32 vCPUs (AMD EPYC).", "PBEsol relaxations along the path, in VASP (8 atoms): 1,041 s on 32 vCPUs (AMD EPYC).", "RPBE relaxation of the crystal, in VASP (8 atoms): 75 s on 32 vCPUs (AMD EPYC).", "RPBE relaxations along the path, in VASP (8 atoms): 987 s on 32 vCPUs (AMD EPYC)."]}